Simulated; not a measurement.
{"formula": "La2Au3Si3", "space_group": "Pmmn", "property": "plasma frequency and Fermi velocity", "method": {"name": "r²SCAN", "program": "The DFT code and BoltzTraP2 26.3.1", "known_error": "In our tests on 28 metals, its plasma frequencies missed the measured ones by 13% in the median and were mostly too high, most of all in the magnets Fe and FeSn, at 1.7 and 2.6 times the measured."}, "notes": ["BoltzTraP2 interpolated the bands from 130 irreducible k-points. The sums over the Fermi surface are at 300 K, without spin–orbit coupling. The plasma frequency is Drude's, unscreened. All electrons are taken to have one mean free path λ, which isn't calculated. Correlations that make electrons heavier are left out."], "structure": {"origin_choice": 2, "cell": {"a": 4.345, "b": 4.366, "c": 17.716}, "sites": [["La", "2a", 0.25, 0.25, 0.143], ["La", "2b", 0.25, 0.75, 0.6432], ["Au", "2a", 0.25, 0.25, 0.5031], ["Au", "2a", 0.25, 0.25, 0.7814], ["Au", "2b", 0.25, 0.75, -0.0001], ["Si", "2a", 0.25, 0.25, 0.9203], ["Si", "2b", 0.25, 0.75, 0.2867], ["Si", "2b", 0.25, 0.75, 0.4211]], "relaxed_in": "r²SCAN", "starting_structure": "a guess, made by putting other elements into another crystal's structure, and relaxing or resizing it with learned potentials"}, "values": {"plasma_frequency_eV": 3.17, "rms_fermi_velocity_1e5_m_per_s": 4.55, "resistivity_times_mean_free_path_1e-16_ohm_m2": 25.0, "lowest_plasma_frequency_eV": 2.48, "highest_plasma_frequency_eV": 3.5, "resistivity_times_mean_free_path_along_best_axis_1e-16_ohm_m2": 19.6, "resistivity_times_mean_free_path_along_worst_axis_1e-16_ohm_m2": 46.0}, "ground_state": {"method": "r²SCAN", "program": "dft", "energy_above_hull_meV_per_atom": 2, "magnetic_order": "none"}, "notes_on_the_results": {"notes": ["The plasma frequency is 3.50 eV along b, 3.42 along a and 2.48 along c, with a root mean square of 3.17. On their own k-mesh, these sums have 0.39 states per eV and atom at the Fermi level.", "The resistivity times λ is 19.6 × 10⁻¹⁶ Ω m² along b, 21.2 along a and 46.0 along c, with a harmonic mean of 25.0."]}, "run_times": {"this_property": ["r²SCAN single point with band energies, 3 runs (16 atoms, 160 k-points): from 19 s (bands at 56 k-points) to 2.2 min (bands at 320 k-points) on 16 vCPUs, summing to 2.9 min.", "BoltzTraP2, band interpolation and Boltzmann transport, 2 runs (16 atoms, 8 bands): 3 s (56 irreducible k-points) and 4 s (130 irreducible k-points) on 4 vCPUs (AMD EPYC).", "Together these used 46 vCPU-minutes."]}}